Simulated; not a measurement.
{"formula": "Ba6N3IBr2", "space_group": "P-3m1", "property": "effective masses", "method": {"name": "r²SCAN+rVV10 without spin–orbit coupling or phonons, as the bare bands' conductivity masses, averaged over each edge's carriers at 300 K", "program": "The DFT code and BoltzTraP2 26.3.1", "known_error": "In our tests against HSE06 with spin–orbit coupling, r²SCAN's mean masses were 8% off for the electrons of 12 semiconductors and 13% off for the holes of nine, which were mostly too light."}, "notes": ["A carrier's mass is the harmonic mean over directions.", "The distance to the next band is the least at one k-point, among the states within 0.1 eV of the edge.", "The remaining notes are on the crystal's structure and ground state.", "The gap in r²SCAN+rVV10 is typically 20 to 30% too narrow, by our tests."], "structure": {"cell": {"a": 4.133, "c": 24.019}, "sites": [["Ba", "2c", 0, 0, 0.2658], ["Ba", "2d", "1/3", "2/3", 0.0606], ["Ba", "2d", "1/3", "2/3", 0.6131], ["N", "1a", 0, 0, 0], ["N", "2d", "1/3", "2/3", 0.3263], ["I", "1b", 0, 0, 0.5], ["Br", "2d", "1/3", "2/3", 0.8368]], "relaxed_in": "r²SCAN+rVV10", "starting_structure": "a guess, made by putting other elements into another crystal's structure, and relaxing or resizing it with learned potentials"}, "values": {"electron_mass_mₑ": 0.6, "electron_masses_by_direction_mₑ": {"in the ab plane": 0.53, "along c": 0.83}, "electron_density_of_states_mass_mₑ": 1.4, "effective_density_of_conduction_states_at_300_K_per_cm3": 4e+19, "conduction_bottom_at": "M", "distance_to_the_next_conduction_band_eV": 0.04, "hole_mass_mₑ": 2.1, "hole_masses_by_direction_mₑ": {"in the ab plane": 1.8, "along c": 3.4}, "hole_density_of_states_mass_mₑ": 4.8, "effective_density_of_valence_states_at_300_K_per_cm3": 2.6e+20, "valence_top_at": "M", "distance_to_the_next_valence_band_eV": 0.0}, "ground_state": {"method": "r²SCAN+rVV10", "program": "dft", "energy_above_hull_meV_per_atom": 1, "magnetic_order": "none"}, "run_times": {"this_property": ["r²SCAN+rVV10 single point with band energies, 2 runs (12 atoms, 36 k-points): 8 s (bands at 7 k-points) and 17 s (bands at 28 k-points) on 4 vCPUs (AMD EPYC).", "r²SCAN+rVV10 single point with band energies, 4 runs (12 atoms, 36 k-points): from 8 s (bands at 155 k-points) to 27 s (bands at 320 k-points) on 16 vCPUs (AMD EPYC), summing to 65 s.", "BoltzTraP2, band interpolation and Boltzmann transport (12 atoms, 12 bands, 269 irreducible k-points): 22 s on 4 vCPUs (Intel Xeon).", "Together these used 20 vCPU-minutes."]}}